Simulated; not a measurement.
{"material": "Fm-3m PbSe(111) on R3m InGaZnO₄(11-20)", "family": "junctions of semiconductors and insulators", "design": {"substrate": "InGaZnO4", "film": "PbSe", "fit": 1}, "method": "One abrupt interface between two stoichiometric slabs in vacuum, at 0 K, with the film strained to the substrate. Indices are on the axes of each space group's standard setting. Each crystal was relaxed beforehand in r²SCAN+rVV10 in VASP. The learned potential PET-MAD ranked its faces and endings, and with D3 chose the arrangement, and but for magnetic metals and some other magnets set the film's thinning and inner displacements and each slab's far face, which DFT holds as they are. r²SCAN+rVV10 in our DFT code (PAW, 480 eV, dipole correction) relaxed up to 6 Å on each side of the interface, and the same atoms of each slab alone, for up to three pairs of endings. The values are those of the pair with the highest work of separation less the cost of its two cuts, which is the potential's less what the bare slabs gain in DFT. Band edges are those of the unstrained bulk crystals in HSE06, plus any spin–orbit shift, lined up by the atoms' potentials in each slab's middle, and followed to the interface along any field there. The spin–orbit shifts of PbSe are HSE06's own, on that build. They're how far the whole zone's edges move, against the mean potential, when the coupling is turned on. The spin–orbit shifts of InGaZnO₄ are from r²SCAN in VASP.", "check_against_measurements": {"summary": "The valence offsets were compared with published measurements on 103 pairs, whatever face was measured, and the conduction offsets on 40, many of them derived from measured gaps. They were 0.91 and 0.93 eV off (root mean square). Half of the valence offsets were within 0.38 eV, but 19 missed by over 1 eV, and the worst by 3.9 eV. Sorted afterwards, those with a face that is said to be made neutral by a partly filled plane, or with a warning of a field, did no better than predicting no change, and those with a gap of over 6 eV were about 1.2 eV off. The work and the dipole are unchecked. About a fifth of the library was added after this comparison: most of its magnets, ordered alloys and semimetals, every crystal of over 24 atoms, and those with Pr, Nd or a noble gas.", "properties": {"valence offset": {"bar": "missed, with a mean error in a change of 0.92 eV, against a bar of 0.35 and 1.76 for predicting no change", "least_change_taken_as_resolved": "0.95 eV"}, "conduction offset": {"bar": "missed, with a mean error in a change of 0.70 eV, against a bar of 0.35 and 1.42 for predicting no change", "least_change_taken_as_resolved": "0.95 eV"}}}, "known_limit": "Our DFT code often warns that a k-mesh, which is shifted off Γ, lacks the crystal's symmetry. For 107 bulk crystals with that warning, the HSE06 gaps were within 0.1 eV of VASP's. Its effect on the slabs is untested.", "warnings": ["InGaZnO₄ is a small ordered cell, which stands for a crystal whose mixed atoms are usually disordered. Its gap and band edges may differ from a random one's by a few tenths of an eV.", "Nothing tests how far the two crystals would react in time, or whether this interface could be grown. Other faces, endings or oxygen contents can give very different values."], "caution": "Some of these results are doubtful; see the notes after them.", "substrate": {"formula": "InGaZnO4", "space_group": "R3m", "lattice_lengths_A": [3.31, 3.31, 25.721], "face": "(11-20)", "cells_in_the_ending": 1, "outer_planes_before_relaxing": "InGaZnO₄, InGaZnO₄ at 1.7 Å", "on_the_relaxed_bare_face": "each element's outermost atom lies at a depth of 0.0 Å for O, 0.3 Å for In, 0.3 Å for Ga and 0.4 Å for Zn", "hse06_gap_eV": 2.99, "r2scan_rvv10_gap_without_spin_orbit_coupling_eV": 1.71, "spin_orbit_coupling_included": true, "bare_ionisation_energy_eV": 7.15, "bare_electron_affinity_eV": 4.16}, "film": {"formula": "PbSe", "space_group": "Fm-3m", "lattice_lengths_A": [6.145, 6.145, 6.145], "face": "(111)", "cells_in_the_ending": 2, "outer_planes_before_relaxing": "Pb, Se₂ at 1.8 Å", "on_the_relaxed_bare_face": "each element's outermost atom lies at a depth of 0.0 Å for Pb and 1.3 Å for Se", "note": "The lattice lengths are the unstrained crystal's, and the bare levels the strained film's.", "hse06_gap_eV": 0.15, "r2scan_rvv10_gap_without_spin_orbit_coupling_eV": 0.57, "spin_orbit_coupling_included": true, "bare_ionisation_energy_eV": 4.1, "bare_electron_affinity_eV": 3.94}, "fit": "6 cells of PbSe(111) on 2 of InGaZnO₄(11-20), with [10-1] along [1-10-1], in 98.3 Å² and 238 atoms; the film is strained by +1.8% and −1.5% in the plane and −0.1% along its normal", "values": {"valence_offset_eV": 2.41, "conduction_offset_eV": -0.43, "work_of_separation_J_per_m2": 0.56, "shortest_distance_across_A": 2.32, "interface_dipole_eV": -0.64, "alignment": "straddling (type I), with the lower conduction edge in PbSe and the higher valence edge in PbSe"}, "standard_errors": {}, "definitions": {"valence_offset_eV": "The film's valence edge less the substrate's.", "conduction_offset_eV": "The film's conduction edge less the substrate's.", "work_of_separation_J_per_m2": "The energy to part the interface into two relaxed slabs, with the film still strained.", "shortest_distance_across_A": "The shortest distance between an atom of the substrate and one of the film.", "interface_dipole_eV": "How far joining raises the film's levels against the substrate's, from where a common vacuum level puts them."}, "search": ["the learned potential PET-MAD, with D3's dispersion, relaxed 32 placings, and has a work of separation of 0.57 J/m² for this one", "InGaZnO₄ ends, before relaxing and in one cell of its face, in InGaZnO₄, InGaZnO₄ at 1.7 Å", "PbSe(111) is made neutral by a partly filled outer plane, and ends, before relaxing and in 2 cells of its face, in Pb, Se₂ at 1.8 Å"], "other_endings": [], "bonding": "shortest distance across 2.32 Å (Pb–O, the film's atom first); contacts within 1.17 times their covalent radii and 0.7 Å of both atoms' shortest: Pb–O 4.1 per nm² at 2.32–2.42 Å, Se–In 2.0 per nm² at 2.70–2.81 Å, Se–Ga 1.0 per nm² at 2.70 Å, Pb–Zn 1.0 per nm² at 2.89 Å, Pb–In 1.0 per nm² at 2.99 Å", "structure": {"cell_A": [[1.911, 8.574, 0.0], [-11.466, 0.0, 0.0], [0.0, 0.0, 56.0]], "symbols": "Zn In Ga O O O O Zn In Ga O O O O Zn In Ga O O O O Zn In Ga O O O O Zn In Ga O O O O Zn In Ga O O O O Zn In Ga O O O O Zn In Ga O O O O Zn In Ga O O O O Zn In Ga O O O O Zn In Ga O O O O Zn In Ga O O O O Zn In Ga O O O O Zn In Ga O O O O Zn In Ga O O O O Zn In Ga O O O O Zn In Ga O O O O Zn In Ga O O O O Zn In Ga O O O O Zn In Ga O O O O Zn In Ga O O O O Zn In Ga O O O O Pb Se Se Pb Pb Se Se Pb Pb Se Se Pb Pb Se Se Pb Pb Se Se Pb Pb Se Se Pb Pb Se Se Pb Pb Se Se Pb Pb Se Se Pb Pb Se Se Pb Pb Se Se Pb Pb Se Se Pb Pb Se Se Pb Pb Se Se Pb Pb Se Se Pb Pb Se Se Pb Pb Se Se Pb Pb Se Se Pb Pb Se Se Pb Pb Se Se Pb Pb Se Se Pb", "substrate_atoms": 154, "positions_from_the_learned_potential_A": [[-11.1, 0.28, 7.14], [-3.8, 3.44, 7.03], [-2.1, 6.02, 7.04], [-3.95, 5.73, 6.91], [-1.9, 7.83, 6.8], [-1.84, 4.18, 6.77], [0.31, 2.14, 6.88], [-0.9, 8.57, 8.42], [-0.93, 3.05, 8.44], [0.92, 6.09, 8.52], [-0.96, 6.1, 8.58], [1.03, 8.07, 8.41], [-4.85, 4.14, 8.75], [-2.82, 2.0, 8.44], [-9.53, 8.55, 10.19], [-3.82, 2.96, 10.2], [-1.92, 6.05, 10.2], [-3.82, 6.18, 10.18], [-1.86, 8.07, 10.13], [-1.95, 4.1, 10.16], [-0.02, 1.94, 10.17], [-2.87, 0.01, 11.83], [-0.96, 3.03, 11.83], [0.96, 6.06, 11.83], [-0.96, 6.07, 11.83], [0.96, 8.02, 11.83], [-4.78, 4.11, 11.83], [-2.87, 1.97, 11.83], [-0.0, 0.01, 13.48], [-3.82, 3.03, 13.48], [-1.91, 6.06, 13.48], [-3.82, 6.07, 13.48], [-1.91, 8.02, 13.48], [-1.91, 4.11, 13.48], [0.0, 1.97, 13.48], [-2.87, 0.01, 15.14], [-0.96, 3.03, 15.14], [0.96, 6.06, 15.14], [-0.96, 6.07, 15.14], [0.96, 8.02, 15.14], [-4.78, 4.11, 15.14], [-2.87, 1.97, 15.14], [-0.0, 0.01, 16.79], [-3.82, 3.03, 16.79], [-1.91, 6.06, 16.79], [-3.82, 6.07, 16.79], [-1.91, 8.02, 16.79], [-1.91, 4.11, 16.79], [0.0, 1.97, 16.79], [-2.87, 0.01, 18.45], [-0.96, 3.03, 18.45], [0.96, 6.06, 18.45], [-0.96, 6.07, 18.45], [0.96, 8.02, 18.45], [-4.78, 4.11, 18.45], [-2.87, 1.97, 18.45], [-9.52, 8.57, 20.04], [-3.81, 3.04, 20.1], [-1.91, 6.06, 20.07], [-3.82, 6.08, 20.09], [-1.9, 8.06, 20.13], [-1.93, 4.1, 20.11], [-0.01, 1.95, 20.1], [-2.78, 0.0, 21.74], [-0.96, 3.07, 21.79], [0.99, 6.04, 21.72], [-0.92, 6.13, 21.67], [1.04, 8.0, 21.8], [-4.77, 4.14, 21.79], [-2.87, 1.99, 21.85], [-11.11, 0.3, 23.01], [-3.76, 3.28, 23.4], [-2.0, 6.06, 23.25], [-3.82, 6.36, 23.3], [-1.65, 7.9, 23.52], [-1.9, 4.24, 23.4], [0.09, 2.09, 23.33], [-5.37, 0.28, 7.14], [-9.53, 3.44, 7.03], [-7.84, 6.02, 7.04], [-9.68, 5.73, 6.91], [-7.63, 7.83, 6.8], [-7.58, 4.18, 6.77], [-5.42, 2.14, 6.88], [-6.64, 8.57, 8.42], [-6.66, 3.05, 8.44], [-4.81, 6.09, 8.52], [-6.7, 6.1, 8.58], [-4.71, 8.07, 8.41], [0.88, 4.14, 8.75], [-8.55, 2.0, 8.44], [-3.8, 8.55, 10.19], [-9.55, 2.96, 10.2], [-7.65, 6.05, 10.2], [-9.55, 6.18, 10.18], [-7.6, 8.07, 10.13], [-7.68, 4.1, 10.16], [-5.75, 1.94, 10.17], [-8.6, 0.01, 11.83], [-6.69, 3.03, 11.83], [-4.78, 6.06, 11.83], [-6.69, 6.07, 11.83], [-4.78, 8.02, 11.83], [-10.51, 4.11, 11.83], [-8.6, 1.97, 11.83], [-5.73, 0.01, 13.48], [-9.55, 3.03, 13.48], [-7.64, 6.06, 13.48], [-9.55, 6.07, 13.48], [-7.64, 8.02, 13.48], [-7.64, 4.11, 13.48], [-5.73, 1.97, 13.48], [-8.6, 0.01, 15.14], [-6.69, 3.03, 15.14], [-4.78, 6.06, 15.14], [-6.69, 6.07, 15.14], [-4.78, 8.02, 15.14], [-10.51, 4.11, 15.14], [-8.6, 1.97, 15.14], [-5.73, 0.01, 16.79], [-9.55, 3.03, 16.79], [-7.64, 6.06, 16.79], [-9.55, 6.07, 16.79], [-7.64, 8.02, 16.79], [-7.64, 4.11, 16.79], [-5.73, 1.97, 16.79], [-8.6, 0.01, 18.45], [-6.69, 3.03, 18.45], [-4.78, 6.06, 18.45], [-6.69, 6.07, 18.45], [-4.78, 8.02, 18.45], [-10.51, 4.11, 18.45], [-8.6, 1.97, 18.45], [-5.71, 0.04, 20.03], [-9.55, 3.0, 20.09], [-7.63, 6.04, 20.09], [-9.52, 6.11, 20.08], [-7.61, 8.05, 20.13], [-7.65, 4.08, 20.12], [-5.71, 2.0, 20.12], [-8.59, 0.05, 21.78], [-6.66, 3.01, 21.78], [-4.78, 6.12, 21.73], [-6.66, 6.02, 21.72], [-4.8, 8.13, 21.67], [-10.55, 4.11, 21.63], [-8.6, 2.05, 21.88], [-3.67, 8.46, 23.23], [-9.62, 3.3, 23.41], [-7.64, 6.01, 23.37], [-9.54, 5.68, 23.34], [-7.64, 7.88, 23.36], [-7.44, 4.09, 23.52], [-5.57, 1.87, 23.43], [-0.65, 7.85, 49.23], [-1.04, 0.98, 47.7], [-3.12, 8.3, 47.86], [-2.48, 5.8, 45.92], [-3.41, 1.55, 46.02], [-0.86, 7.62, 44.14], [-1.72, 3.44, 44.23], [-1.06, 0.97, 42.41], [-3.29, 8.12, 42.41], [-2.55, 5.74, 40.64], [-3.5, 1.45, 40.64], [-0.85, 7.64, 38.86], [-1.8, 3.36, 38.86], [-1.06, 0.97, 37.09], [-3.29, 8.12, 37.09], [-2.55, 5.74, 35.32], [-3.5, 1.45, 35.32], [-0.85, 7.64, 33.55], [-1.8, 3.36, 33.55], [-1.06, 0.97, 31.77], [-3.29, 8.12, 31.77], [-2.71, 5.68, 30.08], [-3.58, 1.5, 30.03], [-0.94, 7.49, 28.35], [-1.81, 3.44, 28.16], [-1.16, 0.87, 26.99], [-3.38, 8.24, 26.53], [-3.27, 0.95, 25.19], [-5.75, 2.13, 49.23], [-4.22, 3.84, 47.7], [-8.21, 2.59, 47.86], [-7.58, 0.08, 45.92], [-6.59, 4.41, 46.02], [-5.95, 1.9, 44.14], [-4.9, 6.3, 44.23], [-4.24, 3.83, 42.41], [-8.38, 2.4, 42.41], [-7.64, 0.02, 40.64], [-6.69, 4.31, 40.64], [-5.94, 1.93, 38.86], [-4.99, 6.21, 38.86], [-4.24, 3.83, 37.09], [-8.38, 2.4, 37.09], [-7.64, 0.02, 35.32], [-6.69, 4.31, 35.32], [-5.94, 1.93, 33.55], [-4.99, 6.21, 33.55], [-4.24, 3.83, 31.77], [-8.38, 2.4, 31.77], [-7.58, 0.01, 29.99], [-6.68, 4.38, 30.03], [-5.88, 1.81, 28.41], [-5.04, 6.06, 28.02], [-3.94, 3.98, 26.19], [-9.38, 2.36, 25.94], [-6.65, 2.92, 25.31], [-8.93, 4.99, 49.23], [-7.41, 6.7, 47.7], [0.07, 5.45, 47.86], [-10.76, 2.94, 45.92], [-9.78, 7.26, 46.02], [-9.14, 4.76, 44.14], [-10.0, 0.58, 44.23], [-7.43, 6.69, 42.41], [-0.1, 5.26, 42.41], [0.64, 2.88, 40.64], [1.6, 7.17, 40.64], [-9.13, 4.78, 38.86], [-10.08, 0.5, 38.86], [-7.43, 6.69, 37.09], [-0.1, 5.26, 37.09], [0.64, 2.88, 35.32], [1.6, 7.17, 35.32], [-9.13, 4.78, 33.55], [-10.08, 0.5, 33.55], [-7.43, 6.69, 31.77], [-0.1, 5.26, 31.77], [-10.83, 2.73, 30.01], [-9.85, 7.14, 30.05], [-9.3, 4.55, 27.85], [-10.09, 0.38, 28.26], [-7.53, 6.2, 26.13], [-0.26, 5.38, 26.44], [1.45, 7.14, 25.16]], "relaxed_positions_A": [[-11.1, 0.28, 7.14], [-3.8, 3.44, 7.03], [-2.1, 6.02, 7.04], [-3.95, 5.73, 6.91], [-1.9, 7.83, 6.8], [-1.84, 4.18, 6.77], [0.31, 2.14, 6.88], [-0.9, 8.57, 8.42], [-0.93, 3.05, 8.44], [0.92, 6.09, 8.52], [-0.96, 6.1, 8.58], [1.03, 8.07, 8.41], [-4.85, 4.14, 8.75], [-2.82, 2.0, 8.44], [-9.53, 8.55, 10.19], [-3.82, 2.96, 10.2], [-1.92, 6.05, 10.2], [-3.82, 6.18, 10.18], [-1.86, 8.07, 10.13], [-1.95, 4.1, 10.16], [-0.02, 1.94, 10.17], [-2.87, 0.01, 11.83], [-0.96, 3.03, 11.83], [0.96, 6.06, 11.83], [-0.96, 6.07, 11.83], [0.96, 8.02, 11.83], [-4.78, 4.11, 11.83], [-2.87, 1.97, 11.83], [0.0, 0.01, 13.48], [-3.82, 3.03, 13.48], [-1.91, 6.06, 13.48], [-3.82, 6.07, 13.48], [-1.91, 8.02, 13.48], [-1.91, 4.11, 13.48], [0.0, 1.97, 13.48], [-2.87, 0.01, 15.14], [-0.96, 3.03, 15.14], [0.96, 6.06, 15.14], [-0.96, 6.07, 15.14], [0.96, 8.02, 15.14], [-4.78, 4.11, 15.14], [-2.87, 1.97, 15.14], [0.0, 0.01, 16.79], [-3.82, 3.03, 16.79], [-1.91, 6.06, 16.79], [-3.82, 6.07, 16.79], [-1.91, 8.02, 16.79], [-1.91, 4.11, 16.79], [0.0, 1.97, 16.79], [-2.87, 0.01, 18.45], [-0.96, 3.03, 18.45], [0.96, 6.06, 18.45], [-0.96, 6.07, 18.45], [0.96, 8.02, 18.45], [-4.78, 4.11, 18.45], [-2.87, 1.97, 18.45], [-9.52, 8.57, 20.06], [-3.81, 3.03, 20.11], [-1.92, 6.06, 20.07], [-3.82, 6.09, 20.09], [-1.9, 8.06, 20.12], [-1.93, 4.1, 20.1], [-0.02, 1.95, 20.09], [-2.78, 0.01, 21.76], [-0.97, 3.07, 21.78], [0.99, 6.04, 21.72], [-0.91, 6.12, 21.66], [1.03, 8.01, 21.79], [-4.77, 4.14, 21.77], [-2.88, 2.0, 21.84], [-11.11, 0.31, 23.03], [-3.78, 3.29, 23.41], [-1.99, 6.06, 23.25], [-3.82, 6.34, 23.29], [-1.66, 7.89, 23.51], [-1.91, 4.24, 23.37], [0.1, 2.1, 23.3], [-5.37, 0.28, 7.14], [-9.53, 3.44, 7.03], [-7.84, 6.02, 7.04], [-9.68, 5.73, 6.91], [-7.63, 7.83, 6.8], [-7.58, 4.18, 6.77], [-5.42, 2.14, 6.88], [-6.64, 8.57, 8.42], [-6.66, 3.05, 8.44], [-4.81, 6.09, 8.52], [-6.7, 6.1, 8.58], [-4.71, 8.07, 8.41], [0.88, 4.14, 8.75], [-8.55, 2.0, 8.44], [-3.8, 8.55, 10.19], [-9.55, 2.96, 10.2], [-7.65, 6.05, 10.2], [-9.55, 6.18, 10.18], [-7.6, 8.07, 10.13], [-7.68, 4.1, 10.16], [-5.75, 1.94, 10.17], [-8.6, 0.01, 11.83], [-6.69, 3.03, 11.83], [-4.78, 6.06, 11.83], [-6.69, 6.07, 11.83], [-4.78, 8.02, 11.83], [-10.51, 4.11, 11.83], [-8.6, 1.97, 11.83], [-5.73, 0.01, 13.48], [-9.55, 3.03, 13.48], [-7.64, 6.06, 13.48], [-9.55, 6.07, 13.48], [-7.64, 8.02, 13.48], [-7.64, 4.11, 13.48], [-5.73, 1.97, 13.48], [-8.6, 0.01, 15.14], [-6.69, 3.03, 15.14], [-4.78, 6.06, 15.14], [-6.69, 6.07, 15.14], [-4.78, 8.02, 15.14], [-10.51, 4.11, 15.14], [-8.6, 1.97, 15.14], [-5.73, 0.01, 16.79], [-9.55, 3.03, 16.79], [-7.64, 6.06, 16.79], [-9.55, 6.07, 16.79], [-7.64, 8.02, 16.79], [-7.64, 4.11, 16.79], [-5.73, 1.97, 16.79], [-8.6, 0.01, 18.45], [-6.69, 3.03, 18.45], [-4.78, 6.06, 18.45], [-6.69, 6.07, 18.45], [-4.78, 8.02, 18.45], [-10.51, 4.11, 18.45], [-8.6, 1.97, 18.45], [-5.71, 0.04, 20.05], [-9.55, 2.99, 20.1], [-7.63, 6.04, 20.1], [-9.52, 6.11, 20.07], [-7.61, 8.04, 20.12], [-7.64, 4.08, 20.12], [-5.72, 2.0, 20.11], [-8.59, 0.06, 21.79], [-6.66, 3.0, 21.79], [-4.79, 6.12, 21.73], [-6.67, 6.01, 21.73], [-4.8, 8.12, 21.68], [-10.55, 4.12, 21.61], [-8.61, 2.04, 21.87], [-3.68, 8.44, 23.28], [-9.62, 3.31, 23.41], [-7.64, 6.0, 23.4], [-9.54, 5.68, 23.33], [-7.64, 7.87, 23.34], [-7.46, 4.07, 23.51], [-5.57, 1.87, 23.4], [-0.67, 7.83, 49.21], [-1.06, 0.96, 47.67], [-3.14, 8.29, 47.83], [-2.5, 5.78, 45.89], [-3.43, 1.53, 46.0], [-0.88, 7.6, 44.12], [-1.74, 3.43, 44.21], [-1.08, 0.96, 42.39], [-3.31, 8.1, 42.39], [-2.57, 5.72, 40.61], [-3.52, 1.43, 40.61], [-0.87, 7.62, 38.84], [-1.83, 3.34, 38.84], [-1.08, 0.96, 37.07], [-3.31, 8.1, 37.07], [-2.57, 5.72, 35.29], [-3.52, 1.43, 35.29], [-0.87, 7.62, 33.52], [-1.83, 3.34, 33.52], [-1.08, 0.96, 31.75], [-3.31, 8.1, 31.75], [-2.72, 5.68, 30.04], [-3.6, 1.48, 29.98], [-0.97, 7.47, 28.32], [-1.83, 3.42, 28.17], [-1.16, 0.87, 26.97], [-3.45, 8.23, 26.43], [-3.28, 0.95, 25.19], [-5.77, 2.11, 49.21], [-4.25, 3.82, 47.67], [-8.24, 2.57, 47.83], [-7.6, 0.06, 45.89], [-6.62, 4.39, 46.0], [-5.98, 1.89, 44.12], [-4.93, 6.28, 44.21], [-4.27, 3.81, 42.39], [-8.41, 2.39, 42.39], [-7.67, 0.0, 40.61], [-6.71, 4.29, 40.61], [-5.97, 1.91, 38.84], [-5.01, 6.2, 38.84], [-4.27, 3.81, 37.07], [-8.41, 2.39, 37.07], [-7.67, 0.0, 35.29], [-6.71, 4.29, 35.29], [-5.97, 1.91, 33.52], [-5.01, 6.2, 33.52], [-4.27, 3.81, 31.75], [-8.41, 2.39, 31.75], [-7.6, -0.02, 29.95], [-6.72, 4.36, 29.96], [-5.93, 1.81, 28.43], [-5.02, 6.06, 28.04], [-3.94, 3.96, 26.13], [-9.41, 2.32, 25.91], [-6.66, 2.86, 25.31], [-8.96, 4.97, 49.21], [-7.43, 6.68, 47.67], [0.05, 5.43, 47.83], [-10.78, 2.92, 45.89], [-9.8, 7.25, 46.0], [-9.16, 4.74, 44.12], [-10.02, 0.57, 44.21], [-7.45, 6.67, 42.39], [-0.13, 5.24, 42.39], [0.62, 2.86, 40.61], [1.57, 7.15, 40.61], [-9.15, 4.77, 38.84], [-10.11, 0.48, 38.84], [-7.45, 6.67, 37.07], [-0.13, 5.24, 37.07], [0.62, 2.86, 35.29], [1.57, 7.15, 35.29], [-9.15, 4.77, 33.52], [-10.11, 0.48, 33.52], [-7.45, 6.67, 31.75], [-0.13, 5.24, 31.75], [-10.84, 2.74, 29.96], [-9.9, 7.11, 29.99], [-9.32, 4.52, 27.83], [-10.11, 0.36, 28.28], [-7.5, 6.19, 26.09], [-0.29, 5.35, 26.38], [1.44, 7.13, 25.18]], "largest_force_eV_per_A": 0.047}, "notes_on_the_results": {"warnings": ["PbSe's bare levels, and so the dipole, are those of its partly filled plane, and may be far from a real surface's. So may the line-up, where the crystals hardly bond.", "Spin–orbit coupling may close or invert PbSe's gap, so its edges may be out by a few tenths of an eV.", "The joined cell has rearranged, moving an atom of Pb in PbSe by 1.6 Å, and another search could end elsewhere.", "The comparison with measurements had no search of the whole zone, and took every spin–orbit shift from r²SCAN, so it doesn't test how the edges of PbSe are found here."]}, "run_times": ["structure search with the learned potential PET-MAD and D3 (238 atoms): 594 s on 16 vCPUs (Intel Xeon).", "r²SCAN+rVV10 potentials and edges of a bulk crystal in our DFT code, 2 runs (2 to 7 atoms): 4 to 7 s each on 16 vCPUs (AMD EPYC).", "HSE06 band edges of a bulk crystal in our DFT code, 2 runs (2 to 7 atoms): 6 to 10 s each on 16 vCPUs (AMD EPYC).", "r²SCAN+rVV10 relaxation of a slab in our DFT code, 3 runs (84 to 238 atoms): 92 to 1,322 s each on 16 vCPUs (AMD EPYC).", "r²SCAN+rVV10 single point of a slab in our DFT code (238 atoms): 358 s on 60 vCPUs (Intel Xeon).", "r²SCAN+rVV10 single point of a slab in our DFT code, 2 runs (84 to 154 atoms): 143 to 187 s each on 16 vCPUs (AMD EPYC, Intel Xeon).", "HSE06 band edges of InGaZnO₄, at listed points and over the zone, in our DFT code (7 atoms): 12 s on 16 vCPUs (AMD EPYC).", "HSE06 band edges of PbSe, at listed points and over the zone, in our DFT code (2 atoms): 9 s on 16 vCPUs (Intel Xeon).", "HSE06 band edges of PbSe over the zone, without and with spin–orbit coupling, each started from r²SCAN, in our DFT code (2 atoms): 41 s on 16 vCPUs (Intel Xeon)."]}